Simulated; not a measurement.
{"formula": "Y2Mo3O12", "space_group": "C2/c", "property": "effective masses", "method": {"name": "r²SCAN without spin–orbit coupling or phonons, as the bare bands' conductivity masses, averaged over each edge's carriers at 300 K", "program": "The DFT code and BoltzTraP2 26.3.1"}, "notes": ["A carrier's mass is the harmonic mean over directions.", "The distance to the next band is the least at one k-point, among the states within 0.1 eV of the edge.", "Coordinates of k are in the reciprocal axes of the conventional cell.", "The remaining notes are on the crystal's structure and ground state.", "In a wide-gap oxide of Ti, V, Nb, Ta, Mo or W, the gap in r²SCAN is typically 0 to 15% below the measured edge of absorption, by our tests."], "caution": "Some of these results are doubtful; see the notes after them.", "structure": {"cell": {"a": 7.497, "b": 11.298, "c": 11.361, "beta": 109.1}, "sites": [["Y", "8f", 0.1667, 0.1229, 0.0907], ["Mo", "4e", 0, 0.8707, 0.25], ["Mo", "8f", 0.1487, 0.3886, 0.5598], ["O", "8f", 0.0523, 0.4622, 0.9144], ["O", "8f", 0.0526, 0.2823, 0.4462], ["O", "8f", 0.1282, 0.2079, 0.8907], ["O", "8f", 0.1368, 0.0454, 0.4569], ["O", "8f", 0.17, 0.04, 0.7199], ["O", "8f", 0.2363, 0.3139, 0.704]], "relaxed_in": "r²SCAN", "starting_structure": "a guess, made by putting other elements into another crystal's structure, and relaxing or resizing it with learned potentials"}, "values": {"electron_mass_mₑ": 3.3, "electron_masses_by_direction_mₑ": {"at 2° from the normal to the bc plane": 1.9, "along b": 3.9, "at 2° from c": 7.6}, "electron_density_of_states_mass_mₑ": 3.8, "effective_density_of_conduction_states_at_300_K_per_cm3": 1.9e+20, "conduction_bottom_at": "Γ", "distance_to_the_next_conduction_band_eV": 0.0, "hole_mass_mₑ": 5.6, "hole_masses_by_direction_mₑ": {"at 3° from c": 4.2, "along b": 6.0, "at 3° from the normal to the bc plane": 7.8}, "hole_density_of_states_mass_mₑ": 6.6, "effective_density_of_valence_states_at_300_K_per_cm3": 4.3e+20, "valence_top_at": "near k = (0.74, 0, −0.23)", "distance_to_the_next_valence_band_eV": 0.0}, "ground_state": {"method": "r²SCAN", "program": "dft", "energy_above_hull_meV_per_atom": 0, "magnetic_order": "none"}, "notes_on_the_results": {"on_the_method": {"known_error": "We have no test on bands as narrow as its electrons' and holes', whose masses depend strongly on the functional, and whose real carriers often hop as small polarons."}}, "run_times": {"this_property": ["r²SCAN single point with band energies, 5 runs (34 atoms, 24 k-points): from 12 s (bands at 42 k-points) to 83 s (bands at 320 k-points) on 16 vCPUs (AMD EPYC), summing to 4.6 min.", "r²SCAN single point with band energies (34 atoms, 24 k-points, bands at 1 k-point): 18 s on 4 vCPUs (AMD EPYC).", "BoltzTraP2, band interpolation and Boltzmann transport (34 atoms, 16 bands, 489 irreducible k-points): 8 s on 4 vCPUs (AMD EPYC).", "Together these used 76 vCPU-minutes."]}}